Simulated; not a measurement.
{"series": "Thermal ALD from Ni(dmap)2 and SiH3CH3", "what_changes": "the film or its face", "about": "These values are gathered from the members' own records, and the series may have further members that aren't given here. A pair of members is compared in the methods that have both. The methods disagree on it if two put it in opposite orders, each by more than any stated margin, and it's otherwise too close to tell if one is within that margin. Signs are counted likewise. A percentage is null where the mean size is within the margin. Agreement between methods doesn't show that they're right.", "quantities": [{"quantity": "the lowest temperature at which the precursor by itself goes on depositing its metal, or a carbide, nitride, oxide or phosphide of it, in K", "methods_and_checks": ["Our own mean-field simulations of thermal ALD on one face of the film, every 25 °C from 50 to 650 °C, with rate constants from plane-wave DFT: rev-vdW-DF2's structures and vibrations, and each functional's single points. Doses are 10 Pa of the precursor for 2 s and 100 Pa of each co-reactant for 10 s. optB88-vdW is close kin to rev-vdW-DF2, and RPBE has no dispersion, which can give a molecule a false barrier to landing. The model has only the film's own surface and buries free carbon only where a quantity says so, so it can miss the decomposition that ends a real window. It assumes that by-products never return, so that an uphill cycle can run, that a dose of Si or B limits itself, and that just one layer of a compound film can react in a cycle, and mixes freely. It also assumes that H and a co-reactant's own species don't crowd the precursor's, though in DFT's layers they do. Many windows rest on that, so a note gives rev-vdW-DF2's value with shared crowding where it differs. Each cycle has its own list of steps, whose choice can change a carbon-bearing precursor's growth hundreds of times, and decide whether there is any. A full layer can jam, since a step's products need their whole size in it, which can give a false lack of growth. Growth can be very sensitive to those sizes: making one residue 7% smaller cut one cycle's a hundredfold, and giving fragments that differ only in H their own sizes, in place of one, moved some onsets by over 200 K, in several functionals alike. Growth counts as the film's where it's near its composition, the precursor doesn't go on depositing with its residues, and no one foreign solid stays favoured, with over one atom a nm² of its foreign elements on the face, through all the doses (in unlimited growth, the precursor's) of the last cycle, or of most of the last ones where they swing. One usually is after some dose, so a real film may be impure. Growth doesn't count as self-limited where a longer dose of the precursor, or of a co-reactant with Al or Zn, was found to raise the deposit steeply, to several layers. All four functionals put every checked deposition from a halide, a carbonyl or RuO4 too far uphill, by about half of its enthalpy's mean size, so a lack of growth, or etching, may be false even where they agree. This model missed our pass mark against published processes (70% of each outcome right, and temperatures within 50 K, better than guessing their median and 75% in order). So did an earlier version, whose cases guided its changes. It ran at its own doses, on flat faces, and is fitted to no case, but wasn't built blind to any. Growth counted, self-limited or not, at any temperature that the paper tried, unless one foreign solid stayed favoured. The figures are rev-vdW-DF2's. Its new cases are too few for a pass. Of 6 processes that grew the metal, it grew it in 3, but all of those are just old cases with one more dose. In 6 that grew an oxide or a nitride, it grew no metal, but nothing else either. For 7 precursors, its temperatures of decomposition were a mean 219 K from the published ones (42% of the absolute temperature; +162 K with its sign), or 120 K (23%; +40 K) if their carbon can become graphite, against 85 K for guessing their median. Many of the published ones are only upper bounds, and one is disputed. On the old cases, which are no test of the changes, it grew the metal in 19 of the 24 that did (RPBE in 4, and rev-vdW-DF2 in 2 if every adsorbate crowds every other), and wrongly in 3 of the 11 that didn't. It was off by 78 K (16%; +58 K) in 18 lowest reported temperatures of growth, against 47 K for guessing, and by 267 K (50%; +255 K) in 8 of decomposition, or 126 K (24%; +37 K) with graphite, against 86 K. Temperatures outside 50 to 650 °C count as those ends, and without graphite 9 of the 15 precursors didn't decompose below 650 °C. Most of the processes that grew the metal burn the ligands of Ru, Rh or Ir, and none confirms the model's growth from a chloride, or of a silicide or an aluminide. The model also missed our pass mark on published processes for Co, Cu, Ni, Pt, W and four nitrides, with no silicide or aluminide among them. They were listed beforehand, but the model was then changed after runs on closely related cycles, and a few weren't calculated. In rev-vdW-DF2 it grew the metal in 13 of 15 that did (7 if every adsorbate crowds every other, and 4 in RPBE), though two of those were only a Cu precursor's own decomposition. The count stayed at 13 until more of nitrogen's steps were added, which made it 14, but that came after these results had been seen, so the gain is no test. It grew the metal in just 2 of 12 more that had been set aside as poorer tests. It grew a conducting nitride in 2 of 10 that did, and only from 450 °C. Of 28 that gave an oxide, another nitride or nothing, it wrongly grew the conductor in 11 (4 with that crowding), and nothing in 14. With O₂ or O₃ as the only co-reactant, all 12 processes of Co, Cu, Ni and W really gave oxides, but it gave the metal in 7. It was off by a mean 122 K (23% of the absolute temperature; +89 K with its sign) in 11 lowest reported temperatures of growth, most of all on the nitrides, against 79 K for guessing their median. In 11 temperatures of decomposition, many only bounds and none on Cu or Ni, it was off by 264 K (51%; +264 K), or 135 K (26%; +84 K) with graphite, against 66 K. Those figures count as 650 °C the 2 that didn't grow below that, and the 7 that didn't decompose (1 with graphite)."], "members": [{"member": "NiSi(010)", "note": "Any metal from the precursor by itself grows at this compound face's rates, though it would soon cover the face, so such growth may be false. As the precursor lands, a ligand already lets go of much of its hold on the metal, so its binding includes that, and its first barriers aren't those of the whole molecule. Whether a search finds such a form is partly chance, and can make similar precursors' binding differ by over 2 eV. The precursor's carbon has no sink in the model's main runs, so any that stays shuts the face, and limits the growth by assumption. A lack of deposition by the precursor alone, or a window's upper end, is therefore no sign that it's stable. In the other limit, if its carbon can also become graphite with no barrier, which may be too easy, the precursor alone first goes on depositing at 200 °C in rev-vdW-DF2. Only bare C atoms and chains become graphite, so any other fragments can jam the face, and delay that by over 100 K. Near or below the simulated amounts of Ni* and O*, DFT's layers rebuild the face or react, so their saturation is unsure, and a real face may go on reacting.", "rev-vdW-DF2": 473.0, "r²SCAN+rVV10": 498.0, "optB88-vdW": 473.0, "RPBE": 498.0}, {"member": "NiSi(111)", "note": "No temperature can be given in rev-vdW-DF2, r²SCAN+rVV10, optB88-vdW and RPBE. As the precursor lands, a ligand already lets go of much of its hold on the metal, so its binding includes that, and its first barriers aren't those of the whole molecule. Whether a search finds such a form is partly chance, and can make similar precursors' binding differ by over 2 eV. The precursor's carbon has no sink in the model's main runs, so any that stays shuts the face, and limits the growth by assumption. A lack of deposition by the precursor alone, or a window's upper end, is therefore no sign that it's stable. In the other limit, if its carbon can also become graphite with no barrier, which may be too easy, the precursor alone still stops up to 650 °C in rev-vdW-DF2. Other residues, or fragments that don't reach bare C, can still shut the face, so that is no sign of stability either. Near or below the simulated amounts of O*, DFT's layers rebuild the face or react, so their saturation is unsure, and a real face may go on reacting."}, {"member": "NiSi₂(111)", "note": "No temperature can be given in RPBE. With shared crowding, none. Any metal from the precursor by itself grows at this compound face's rates, though it would soon cover the face, so such growth may be false. The precursor's carbon has no sink in the model's main runs, so any that stays shuts the face, and limits the growth by assumption. A lack of deposition by the precursor alone, or a window's upper end, is therefore no sign that it's stable. In the other limit, if its carbon can also become graphite with no barrier, which may be too easy, the precursor alone still stops up to 650 °C in rev-vdW-DF2. Other residues, or fragments that don't reach bare C, can still shut the face, so that is no sign of stability either. Near or below the simulated amounts of O*, DFT's layers rebuild the face or react, so their saturation is unsure, and a real face may go on reacting.", "rev-vdW-DF2": 823.0, "r²SCAN+rVV10": 898.0, "optB88-vdW": 848.0}, {"member": "δ-Ni₂Si(100)", "note": "No temperature can be given in RPBE. With shared crowding, 323 K. Any metal from the precursor by itself grows at this compound face's rates, though it would soon cover the face, so such growth may be false. The precursor's carbon has no sink in the model's main runs, so any that stays shuts the face, and limits the growth by assumption. A lack of deposition by the precursor alone, or a window's upper end, is therefore no sign that it's stable. In the other limit, if its carbon can also become graphite with no barrier, which may be too easy, the precursor alone first goes on depositing at 425 °C in rev-vdW-DF2. Only bare C atoms and chains become graphite, so any other fragments can jam the face, and delay that by over 100 K.", "rev-vdW-DF2": 698.0, "r²SCAN+rVV10": 748.0, "optB88-vdW": 723.0}], "agreement": {"margin": 25.0, "all methods but RPBE": {"on_each_member's_sign": {"agree": 3, "disagree": 0}, "on_each_pair's_order": {"agree": 3, "disagree": 0}}, "all methods": {"on_each_member's_sign": {"agree": 3, "disagree": 0}, "on_each_pair's_order": {"agree": 3, "disagree": 0}}, "r²SCAN+rVV10 against rev-vdW-DF2": {"on_each_member's_sign": {"agree": 3, "disagree": 0}, "on_each_pair's_order": {"agree": 3, "disagree": 0}, "mean_difference": 50.0, "mean_absolute_difference_as_percent_of_the_mean_size": 7.5, "mean_absolute_difference_in_changes_between_members_as_percent_of_their_mean_size": 14.3}, "optB88-vdW against rev-vdW-DF2": {"on_each_member's_sign": {"agree": 3, "disagree": 0}, "on_each_pair's_order": {"agree": 3, "disagree": 0}, "mean_difference": 16.7, "mean_absolute_difference_as_percent_of_the_mean_size": 2.5, "mean_absolute_difference_in_changes_between_members_as_percent_of_their_mean_size": 7.1}}}, {"quantity": "the lowest temperature at which one dose of the precursor by itself leaves a C atom a nm² in broken ligands, in K", "methods_and_checks": ["Our own mean-field simulations of thermal ALD on one face of the film, every 25 °C from 50 to 650 °C, with rate constants from plane-wave DFT: rev-vdW-DF2's structures and vibrations, and each functional's single points. Doses are 10 Pa of the precursor for 2 s and 100 Pa of each co-reactant for 10 s. optB88-vdW is close kin to rev-vdW-DF2, and RPBE has no dispersion, which can give a molecule a false barrier to landing. The model has only the film's own surface and buries free carbon only where a quantity says so, so it can miss the decomposition that ends a real window. It assumes that by-products never return, so that an uphill cycle can run, that a dose of Si or B limits itself, and that just one layer of a compound film can react in a cycle, and mixes freely. It also assumes that H and a co-reactant's own species don't crowd the precursor's, though in DFT's layers they do. Many windows rest on that, so a note gives rev-vdW-DF2's value with shared crowding where it differs. Each cycle has its own list of steps, whose choice can change a carbon-bearing precursor's growth hundreds of times, and decide whether there is any. A full layer can jam, since a step's products need their whole size in it, which can give a false lack of growth. Growth can be very sensitive to those sizes: making one residue 7% smaller cut one cycle's a hundredfold, and giving fragments that differ only in H their own sizes, in place of one, moved some onsets by over 200 K, in several functionals alike. Growth counts as the film's where it's near its composition, the precursor doesn't go on depositing with its residues, and no one foreign solid stays favoured, with over one atom a nm² of its foreign elements on the face, through all the doses (in unlimited growth, the precursor's) of the last cycle, or of most of the last ones where they swing. One usually is after some dose, so a real film may be impure. Growth doesn't count as self-limited where a longer dose of the precursor, or of a co-reactant with Al or Zn, was found to raise the deposit steeply, to several layers. All four functionals put every checked deposition from a halide, a carbonyl or RuO4 too far uphill, by about half of its enthalpy's mean size, so a lack of growth, or etching, may be false even where they agree. This model missed our pass mark against published processes (70% of each outcome right, and temperatures within 50 K, better than guessing their median and 75% in order). So did an earlier version, whose cases guided its changes. It ran at its own doses, on flat faces, and is fitted to no case, but wasn't built blind to any. Growth counted, self-limited or not, at any temperature that the paper tried, unless one foreign solid stayed favoured. The figures are rev-vdW-DF2's. Its new cases are too few for a pass. Of 6 processes that grew the metal, it grew it in 3, but all of those are just old cases with one more dose. In 6 that grew an oxide or a nitride, it grew no metal, but nothing else either. For 7 precursors, its temperatures of decomposition were a mean 219 K from the published ones (42% of the absolute temperature; +162 K with its sign), or 120 K (23%; +40 K) if their carbon can become graphite, against 85 K for guessing their median. Many of the published ones are only upper bounds, and one is disputed. On the old cases, which are no test of the changes, it grew the metal in 19 of the 24 that did (RPBE in 4, and rev-vdW-DF2 in 2 if every adsorbate crowds every other), and wrongly in 3 of the 11 that didn't. It was off by 78 K (16%; +58 K) in 18 lowest reported temperatures of growth, against 47 K for guessing, and by 267 K (50%; +255 K) in 8 of decomposition, or 126 K (24%; +37 K) with graphite, against 86 K. Temperatures outside 50 to 650 °C count as those ends, and without graphite 9 of the 15 precursors didn't decompose below 650 °C. Most of the processes that grew the metal burn the ligands of Ru, Rh or Ir, and none confirms the model's growth from a chloride, or of a silicide or an aluminide. The model also missed our pass mark on published processes for Co, Cu, Ni, Pt, W and four nitrides, with no silicide or aluminide among them. They were listed beforehand, but the model was then changed after runs on closely related cycles, and a few weren't calculated. In rev-vdW-DF2 it grew the metal in 13 of 15 that did (7 if every adsorbate crowds every other, and 4 in RPBE), though two of those were only a Cu precursor's own decomposition. The count stayed at 13 until more of nitrogen's steps were added, which made it 14, but that came after these results had been seen, so the gain is no test. It grew the metal in just 2 of 12 more that had been set aside as poorer tests. It grew a conducting nitride in 2 of 10 that did, and only from 450 °C. Of 28 that gave an oxide, another nitride or nothing, it wrongly grew the conductor in 11 (4 with that crowding), and nothing in 14. With O₂ or O₃ as the only co-reactant, all 12 processes of Co, Cu, Ni and W really gave oxides, but it gave the metal in 7. It was off by a mean 122 K (23% of the absolute temperature; +89 K with its sign) in 11 lowest reported temperatures of growth, most of all on the nitrides, against 79 K for guessing their median. In 11 temperatures of decomposition, many only bounds and none on Cu or Ni, it was off by 264 K (51%; +264 K), or 135 K (26%; +84 K) with graphite, against 66 K. Those figures count as 650 °C the 2 that didn't grow below that, and the 7 that didn't decompose (1 with graphite)."], "members": [{"member": "NiSi(010)", "note": "Perhaps lower in rev-vdW-DF2, r²SCAN+rVV10, optB88-vdW and RPBE. With shared crowding, 398 K. Any metal from the precursor by itself grows at this compound face's rates, though it would soon cover the face, so such growth may be false. As the precursor lands, a ligand already lets go of much of its hold on the metal, so its binding includes that, and its first barriers aren't those of the whole molecule. Whether a search finds such a form is partly chance, and can make similar precursors' binding differ by over 2 eV. The precursor's carbon has no sink in the model's main runs, so any that stays shuts the face, and limits the growth by assumption. A lack of deposition by the precursor alone, or a window's upper end, is therefore no sign that it's stable. In the other limit, if its carbon can also become graphite with no barrier, which may be too easy, the precursor alone first goes on depositing at 200 °C in rev-vdW-DF2. Only bare C atoms and chains become graphite, so any other fragments can jam the face, and delay that by over 100 K. Near or below the simulated amounts of Ni* and O*, DFT's layers rebuild the face or react, so their saturation is unsure, and a real face may go on reacting.", "rev-vdW-DF2": 323.0, "r²SCAN+rVV10": 323.0, "optB88-vdW": 323.0, "RPBE": 323.0}, {"member": "NiSi(111)", "note": "Perhaps lower in rev-vdW-DF2, r²SCAN+rVV10 and optB88-vdW. With shared crowding, 448 K. As the precursor lands, a ligand already lets go of much of its hold on the metal, so its binding includes that, and its first barriers aren't those of the whole molecule. Whether a search finds such a form is partly chance, and can make similar precursors' binding differ by over 2 eV. The precursor's carbon has no sink in the model's main runs, so any that stays shuts the face, and limits the growth by assumption. A lack of deposition by the precursor alone, or a window's upper end, is therefore no sign that it's stable. In the other limit, if its carbon can also become graphite with no barrier, which may be too easy, the precursor alone still stops up to 650 °C in rev-vdW-DF2. Other residues, or fragments that don't reach bare C, can still shut the face, so that is no sign of stability either. Near or below the simulated amounts of O*, DFT's layers rebuild the face or react, so their saturation is unsure, and a real face may go on reacting.", "rev-vdW-DF2": 323.0, "r²SCAN+rVV10": 323.0, "optB88-vdW": 323.0}, {"member": "NiSi₂(111)", "note": "None up to 923 K in RPBE. Perhaps lower in rev-vdW-DF2, r²SCAN+rVV10 and optB88-vdW. With shared crowding, 473 K. Any metal from the precursor by itself grows at this compound face's rates, though it would soon cover the face, so such growth may be false. The precursor's carbon has no sink in the model's main runs, so any that stays shuts the face, and limits the growth by assumption. A lack of deposition by the precursor alone, or a window's upper end, is therefore no sign that it's stable. In the other limit, if its carbon can also become graphite with no barrier, which may be too easy, the precursor alone still stops up to 650 °C in rev-vdW-DF2. Other residues, or fragments that don't reach bare C, can still shut the face, so that is no sign of stability either. Near or below the simulated amounts of O*, DFT's layers rebuild the face or react, so their saturation is unsure, and a real face may go on reacting.", "rev-vdW-DF2": 323.0, "r²SCAN+rVV10": 323.0, "optB88-vdW": 323.0}, {"member": "δ-Ni₂Si(100)", "note": "None up to 923 K in RPBE. Perhaps lower in rev-vdW-DF2, r²SCAN+rVV10 and optB88-vdW. With shared crowding, 373 K. Any metal from the precursor by itself grows at this compound face's rates, though it would soon cover the face, so such growth may be false. The precursor's carbon has no sink in the model's main runs, so any that stays shuts the face, and limits the growth by assumption. A lack of deposition by the precursor alone, or a window's upper end, is therefore no sign that it's stable. In the other limit, if its carbon can also become graphite with no barrier, which may be too easy, the precursor alone first goes on depositing at 425 °C in rev-vdW-DF2. Only bare C atoms and chains become graphite, so any other fragments can jam the face, and delay that by over 100 K.", "rev-vdW-DF2": 323.0, "r²SCAN+rVV10": 323.0, "optB88-vdW": 323.0}]}, {"quantity": "the lowest temperature at which the precursor by itself goes on depositing if its carbon can also become graphite with no barrier, in K", "methods_and_checks": ["Our own mean-field simulations of thermal ALD on one face of the film, every 25 °C from 50 to 650 °C, with rate constants from plane-wave DFT: rev-vdW-DF2's structures and vibrations, and each functional's single points. Doses are 10 Pa of the precursor for 2 s and 100 Pa of each co-reactant for 10 s. optB88-vdW is close kin to rev-vdW-DF2, and RPBE has no dispersion, which can give a molecule a false barrier to landing. The model has only the film's own surface and buries free carbon only where a quantity says so, so it can miss the decomposition that ends a real window. It assumes that by-products never return, so that an uphill cycle can run, that a dose of Si or B limits itself, and that just one layer of a compound film can react in a cycle, and mixes freely. It also assumes that H and a co-reactant's own species don't crowd the precursor's, though in DFT's layers they do. Many windows rest on that, so a note gives rev-vdW-DF2's value with shared crowding where it differs. Each cycle has its own list of steps, whose choice can change a carbon-bearing precursor's growth hundreds of times, and decide whether there is any. A full layer can jam, since a step's products need their whole size in it, which can give a false lack of growth. Growth can be very sensitive to those sizes: making one residue 7% smaller cut one cycle's a hundredfold, and giving fragments that differ only in H their own sizes, in place of one, moved some onsets by over 200 K, in several functionals alike. Growth counts as the film's where it's near its composition, the precursor doesn't go on depositing with its residues, and no one foreign solid stays favoured, with over one atom a nm² of its foreign elements on the face, through all the doses (in unlimited growth, the precursor's) of the last cycle, or of most of the last ones where they swing. One usually is after some dose, so a real film may be impure. Growth doesn't count as self-limited where a longer dose of the precursor, or of a co-reactant with Al or Zn, was found to raise the deposit steeply, to several layers. All four functionals put every checked deposition from a halide, a carbonyl or RuO4 too far uphill, by about half of its enthalpy's mean size, so a lack of growth, or etching, may be false even where they agree. This model missed our pass mark against published processes (70% of each outcome right, and temperatures within 50 K, better than guessing their median and 75% in order). So did an earlier version, whose cases guided its changes. It ran at its own doses, on flat faces, and is fitted to no case, but wasn't built blind to any. Growth counted, self-limited or not, at any temperature that the paper tried, unless one foreign solid stayed favoured. The figures are rev-vdW-DF2's. Its new cases are too few for a pass. Of 6 processes that grew the metal, it grew it in 3, but all of those are just old cases with one more dose. In 6 that grew an oxide or a nitride, it grew no metal, but nothing else either. For 7 precursors, its temperatures of decomposition were a mean 219 K from the published ones (42% of the absolute temperature; +162 K with its sign), or 120 K (23%; +40 K) if their carbon can become graphite, against 85 K for guessing their median. Many of the published ones are only upper bounds, and one is disputed. On the old cases, which are no test of the changes, it grew the metal in 19 of the 24 that did (RPBE in 4, and rev-vdW-DF2 in 2 if every adsorbate crowds every other), and wrongly in 3 of the 11 that didn't. It was off by 78 K (16%; +58 K) in 18 lowest reported temperatures of growth, against 47 K for guessing, and by 267 K (50%; +255 K) in 8 of decomposition, or 126 K (24%; +37 K) with graphite, against 86 K. Temperatures outside 50 to 650 °C count as those ends, and without graphite 9 of the 15 precursors didn't decompose below 650 °C. Most of the processes that grew the metal burn the ligands of Ru, Rh or Ir, and none confirms the model's growth from a chloride, or of a silicide or an aluminide. The model also missed our pass mark on published processes for Co, Cu, Ni, Pt, W and four nitrides, with no silicide or aluminide among them. They were listed beforehand, but the model was then changed after runs on closely related cycles, and a few weren't calculated. In rev-vdW-DF2 it grew the metal in 13 of 15 that did (7 if every adsorbate crowds every other, and 4 in RPBE), though two of those were only a Cu precursor's own decomposition. The count stayed at 13 until more of nitrogen's steps were added, which made it 14, but that came after these results had been seen, so the gain is no test. It grew the metal in just 2 of 12 more that had been set aside as poorer tests. It grew a conducting nitride in 2 of 10 that did, and only from 450 °C. Of 28 that gave an oxide, another nitride or nothing, it wrongly grew the conductor in 11 (4 with that crowding), and nothing in 14. With O₂ or O₃ as the only co-reactant, all 12 processes of Co, Cu, Ni and W really gave oxides, but it gave the metal in 7. It was off by a mean 122 K (23% of the absolute temperature; +89 K with its sign) in 11 lowest reported temperatures of growth, most of all on the nitrides, against 79 K for guessing their median. In 11 temperatures of decomposition, many only bounds and none on Cu or Ni, it was off by 264 K (51%; +264 K), or 135 K (26%; +84 K) with graphite, against 66 K. Those figures count as 650 °C the 2 that didn't grow below that, and the 7 that didn't decompose (1 with graphite)."], "members": [{"member": "NiSi(010)", "note": "Any metal from the precursor by itself grows at this compound face's rates, though it would soon cover the face, so such growth may be false. As the precursor lands, a ligand already lets go of much of its hold on the metal, so its binding includes that, and its first barriers aren't those of the whole molecule. Whether a search finds such a form is partly chance, and can make similar precursors' binding differ by over 2 eV. The precursor's carbon has no sink in the model's main runs, so any that stays shuts the face, and limits the growth by assumption. A lack of deposition by the precursor alone, or a window's upper end, is therefore no sign that it's stable. In the other limit, if its carbon can also become graphite with no barrier, which may be too easy, the precursor alone first goes on depositing at 200 °C in rev-vdW-DF2. Only bare C atoms and chains become graphite, so any other fragments can jam the face, and delay that by over 100 K. Near or below the simulated amounts of Ni* and O*, DFT's layers rebuild the face or react, so their saturation is unsure, and a real face may go on reacting.", "rev-vdW-DF2": 473.0, "r²SCAN+rVV10": 498.0, "optB88-vdW": 473.0, "RPBE": 498.0}, {"member": "NiSi(111)", "note": "No temperature can be given in rev-vdW-DF2, r²SCAN+rVV10, optB88-vdW and RPBE. As the precursor lands, a ligand already lets go of much of its hold on the metal, so its binding includes that, and its first barriers aren't those of the whole molecule. Whether a search finds such a form is partly chance, and can make similar precursors' binding differ by over 2 eV. The precursor's carbon has no sink in the model's main runs, so any that stays shuts the face, and limits the growth by assumption. A lack of deposition by the precursor alone, or a window's upper end, is therefore no sign that it's stable. In the other limit, if its carbon can also become graphite with no barrier, which may be too easy, the precursor alone still stops up to 650 °C in rev-vdW-DF2. Other residues, or fragments that don't reach bare C, can still shut the face, so that is no sign of stability either. Near or below the simulated amounts of O*, DFT's layers rebuild the face or react, so their saturation is unsure, and a real face may go on reacting."}, {"member": "NiSi₂(111)", "note": "No temperature can be given in rev-vdW-DF2, r²SCAN+rVV10, optB88-vdW and RPBE. Any metal from the precursor by itself grows at this compound face's rates, though it would soon cover the face, so such growth may be false. The precursor's carbon has no sink in the model's main runs, so any that stays shuts the face, and limits the growth by assumption. A lack of deposition by the precursor alone, or a window's upper end, is therefore no sign that it's stable. In the other limit, if its carbon can also become graphite with no barrier, which may be too easy, the precursor alone still stops up to 650 °C in rev-vdW-DF2. Other residues, or fragments that don't reach bare C, can still shut the face, so that is no sign of stability either. Near or below the simulated amounts of O*, DFT's layers rebuild the face or react, so their saturation is unsure, and a real face may go on reacting."}, {"member": "δ-Ni₂Si(100)", "note": "With shared crowding, 323 K. Any metal from the precursor by itself grows at this compound face's rates, though it would soon cover the face, so such growth may be false. The precursor's carbon has no sink in the model's main runs, so any that stays shuts the face, and limits the growth by assumption. A lack of deposition by the precursor alone, or a window's upper end, is therefore no sign that it's stable. In the other limit, if its carbon can also become graphite with no barrier, which may be too easy, the precursor alone first goes on depositing at 425 °C in rev-vdW-DF2. Only bare C atoms and chains become graphite, so any other fragments can jam the face, and delay that by over 100 K.", "rev-vdW-DF2": 698.0, "r²SCAN+rVV10": 748.0, "optB88-vdW": 698.0, "RPBE": 923.0}], "agreement": {"margin": 25.0, "all methods but RPBE": {"on_each_member's_sign": {"agree": 2, "disagree": 0}, "on_each_pair's_order": {"agree": 1, "disagree": 0}}, "all methods": {"on_each_member's_sign": {"agree": 2, "disagree": 0}, "on_each_pair's_order": {"agree": 1, "disagree": 0}}, "r²SCAN+rVV10 against rev-vdW-DF2": {"on_each_member's_sign": {"agree": 2, "disagree": 0}, "on_each_pair's_order": {"agree": 1, "disagree": 0}, "mean_difference": 37.5, "mean_absolute_difference_as_percent_of_the_mean_size": 6.4, "mean_absolute_difference_in_changes_between_members_as_percent_of_their_mean_size": 11.1}, "optB88-vdW against rev-vdW-DF2": {"on_each_member's_sign": {"agree": 2, "disagree": 0}, "on_each_pair's_order": {"agree": 1, "disagree": 0}, "mean_difference": 0.0, "mean_absolute_difference_as_percent_of_the_mean_size": 0.0, "mean_absolute_difference_in_changes_between_members_as_percent_of_their_mean_size": 0.0}, "RPBE against rev-vdW-DF2": {"on_each_member's_sign": {"agree": 2, "disagree": 0}, "on_each_pair's_order": {"agree": 1, "disagree": 0}, "mean_difference": 125.0, "mean_absolute_difference_as_percent_of_the_mean_size": 21.3, "mean_absolute_difference_in_changes_between_members_as_percent_of_their_mean_size": 88.9}}}, {"quantity": "the width of the film's window of self-limited growth up to 400 °C, in K (25 for each temperature in it)", "methods_and_checks": ["Our own mean-field simulations of thermal ALD on one face of the film, every 25 °C from 50 to 650 °C, with rate constants from plane-wave DFT: rev-vdW-DF2's structures and vibrations, and each functional's single points. Doses are 10 Pa of the precursor for 2 s and 100 Pa of each co-reactant for 10 s. optB88-vdW is close kin to rev-vdW-DF2, and RPBE has no dispersion, which can give a molecule a false barrier to landing. The model has only the film's own surface and buries free carbon only where a quantity says so, so it can miss the decomposition that ends a real window. It assumes that by-products never return, so that an uphill cycle can run, that a dose of Si or B limits itself, and that just one layer of a compound film can react in a cycle, and mixes freely. It also assumes that H and a co-reactant's own species don't crowd the precursor's, though in DFT's layers they do. Many windows rest on that, so a note gives rev-vdW-DF2's value with shared crowding where it differs. Each cycle has its own list of steps, whose choice can change a carbon-bearing precursor's growth hundreds of times, and decide whether there is any. A full layer can jam, since a step's products need their whole size in it, which can give a false lack of growth. Growth can be very sensitive to those sizes: making one residue 7% smaller cut one cycle's a hundredfold, and giving fragments that differ only in H their own sizes, in place of one, moved some onsets by over 200 K, in several functionals alike. Growth counts as the film's where it's near its composition, the precursor doesn't go on depositing with its residues, and no one foreign solid stays favoured, with over one atom a nm² of its foreign elements on the face, through all the doses (in unlimited growth, the precursor's) of the last cycle, or of most of the last ones where they swing. One usually is after some dose, so a real film may be impure. Growth doesn't count as self-limited where a longer dose of the precursor, or of a co-reactant with Al or Zn, was found to raise the deposit steeply, to several layers. All four functionals put every checked deposition from a halide, a carbonyl or RuO4 too far uphill, by about half of its enthalpy's mean size, so a lack of growth, or etching, may be false even where they agree. This model missed our pass mark against published processes (70% of each outcome right, and temperatures within 50 K, better than guessing their median and 75% in order). So did an earlier version, whose cases guided its changes. It ran at its own doses, on flat faces, and is fitted to no case, but wasn't built blind to any. Growth counted, self-limited or not, at any temperature that the paper tried, unless one foreign solid stayed favoured. The figures are rev-vdW-DF2's. Its new cases are too few for a pass. Of 6 processes that grew the metal, it grew it in 3, but all of those are just old cases with one more dose. In 6 that grew an oxide or a nitride, it grew no metal, but nothing else either. For 7 precursors, its temperatures of decomposition were a mean 219 K from the published ones (42% of the absolute temperature; +162 K with its sign), or 120 K (23%; +40 K) if their carbon can become graphite, against 85 K for guessing their median. Many of the published ones are only upper bounds, and one is disputed. On the old cases, which are no test of the changes, it grew the metal in 19 of the 24 that did (RPBE in 4, and rev-vdW-DF2 in 2 if every adsorbate crowds every other), and wrongly in 3 of the 11 that didn't. It was off by 78 K (16%; +58 K) in 18 lowest reported temperatures of growth, against 47 K for guessing, and by 267 K (50%; +255 K) in 8 of decomposition, or 126 K (24%; +37 K) with graphite, against 86 K. Temperatures outside 50 to 650 °C count as those ends, and without graphite 9 of the 15 precursors didn't decompose below 650 °C. Most of the processes that grew the metal burn the ligands of Ru, Rh or Ir, and none confirms the model's growth from a chloride, or of a silicide or an aluminide. The model also missed our pass mark on published processes for Co, Cu, Ni, Pt, W and four nitrides, with no silicide or aluminide among them. They were listed beforehand, but the model was then changed after runs on closely related cycles, and a few weren't calculated. In rev-vdW-DF2 it grew the metal in 13 of 15 that did (7 if every adsorbate crowds every other, and 4 in RPBE), though two of those were only a Cu precursor's own decomposition. The count stayed at 13 until more of nitrogen's steps were added, which made it 14, but that came after these results had been seen, so the gain is no test. It grew the metal in just 2 of 12 more that had been set aside as poorer tests. It grew a conducting nitride in 2 of 10 that did, and only from 450 °C. Of 28 that gave an oxide, another nitride or nothing, it wrongly grew the conductor in 11 (4 with that crowding), and nothing in 14. With O₂ or O₃ as the only co-reactant, all 12 processes of Co, Cu, Ni and W really gave oxides, but it gave the metal in 7. It was off by a mean 122 K (23% of the absolute temperature; +89 K with its sign) in 11 lowest reported temperatures of growth, most of all on the nitrides, against 79 K for guessing their median. In 11 temperatures of decomposition, many only bounds and none on Cu or Ni, it was off by 264 K (51%; +264 K), or 135 K (26%; +84 K) with graphite, against 66 K. Those figures count as 650 °C the 2 that didn't grow below that, and the 7 that didn't decompose (1 with graphite)."], "members": [{"member": "NiSi(010)", "note": "At 450 °C in RPBE the deposit's ratio of Si to Ni is over an eighth off 1, so some or all of it is another silicide or the metal, though it counts as NiSi. Any metal from the precursor by itself grows at this compound face's rates, though it would soon cover the face, so such growth may be false. As the precursor lands, a ligand already lets go of much of its hold on the metal, so its binding includes that, and its first barriers aren't those of the whole molecule. Whether a search finds such a form is partly chance, and can make similar precursors' binding differ by over 2 eV. The precursor's carbon has no sink in the model's main runs, so any that stays shuts the face, and limits the growth by assumption. A lack of deposition by the precursor alone, or a window's upper end, is therefore no sign that it's stable. In the other limit, if its carbon can also become graphite with no barrier, which may be too easy, the precursor alone first goes on depositing at 200 °C in rev-vdW-DF2. Only bare C atoms and chains become graphite, so any other fragments can jam the face, and delay that by over 100 K. In rev-vdW-DF2 at 200 to 350 °C a dose converts or removes nearly all of the main solid in the one layer within reach, so with a deeper reach it might go on. Near or below the simulated amounts of Ni* and O*, DFT's layers rebuild the face or react, so their saturation is unsure, and a real face may go on reacting.", "rev-vdW-DF2": 0.0, "r²SCAN+rVV10": 0.0, "optB88-vdW": 0.0, "RPBE": 0.0}, {"member": "NiSi(111)", "note": "As the precursor lands, a ligand already lets go of much of its hold on the metal, so its binding includes that, and its first barriers aren't those of the whole molecule. Whether a search finds such a form is partly chance, and can make similar precursors' binding differ by over 2 eV. The precursor's carbon has no sink in the model's main runs, so any that stays shuts the face, and limits the growth by assumption. A lack of deposition by the precursor alone, or a window's upper end, is therefore no sign that it's stable. In the other limit, if its carbon can also become graphite with no barrier, which may be too easy, the precursor alone still stops up to 650 °C in rev-vdW-DF2. Other residues, or fragments that don't reach bare C, can still shut the face, so that is no sign of stability either. Near or below the simulated amounts of O*, DFT's layers rebuild the face or react, so their saturation is unsure, and a real face may go on reacting.", "rev-vdW-DF2": 0.0, "r²SCAN+rVV10": 0.0, "optB88-vdW": 0.0, "RPBE": 0.0}, {"member": "NiSi₂(111)", "note": "Any metal from the precursor by itself grows at this compound face's rates, though it would soon cover the face, so such growth may be false. The precursor's carbon has no sink in the model's main runs, so any that stays shuts the face, and limits the growth by assumption. A lack of deposition by the precursor alone, or a window's upper end, is therefore no sign that it's stable. In the other limit, if its carbon can also become graphite with no barrier, which may be too easy, the precursor alone still stops up to 650 °C in rev-vdW-DF2. Other residues, or fragments that don't reach bare C, can still shut the face, so that is no sign of stability either. Near or below the simulated amounts of O*, DFT's layers rebuild the face or react, so their saturation is unsure, and a real face may go on reacting.", "rev-vdW-DF2": 0.0, "r²SCAN+rVV10": 0.0, "optB88-vdW": 0.0, "RPBE": 0.0}, {"member": "δ-Ni₂Si(100)", "note": "Any metal from the precursor by itself grows at this compound face's rates, though it would soon cover the face, so such growth may be false. The precursor's carbon has no sink in the model's main runs, so any that stays shuts the face, and limits the growth by assumption. A lack of deposition by the precursor alone, or a window's upper end, is therefore no sign that it's stable. In the other limit, if its carbon can also become graphite with no barrier, which may be too easy, the precursor alone first goes on depositing at 425 °C in rev-vdW-DF2. Only bare C atoms and chains become graphite, so any other fragments can jam the face, and delay that by over 100 K. Near or below the simulated amounts of Si*, DFT's layers rebuild the face or react, so their saturation is unsure, and a real face may go on reacting.", "rev-vdW-DF2": 0.0, "r²SCAN+rVV10": 0.0, "optB88-vdW": 0.0, "RPBE": 0.0}], "agreement": {"margin": 25.0, "all methods but RPBE": {"on_each_member's_sign": {"agree": 0, "disagree": 0, "too_close_to_tell": 4}, "on_each_pair's_order": {"agree": 0, "disagree": 0, "too_close_to_tell": 6}}, "all methods": {"on_each_member's_sign": {"agree": 0, "disagree": 0, "too_close_to_tell": 4}, "on_each_pair's_order": {"agree": 0, "disagree": 0, "too_close_to_tell": 6}}, "r²SCAN+rVV10 against rev-vdW-DF2": {"on_each_member's_sign": {"agree": 0, "disagree": 0, "too_close_to_tell": 4}, "on_each_pair's_order": {"agree": 0, "disagree": 0, "too_close_to_tell": 6}, "mean_difference": 0.0, "mean_absolute_difference_as_percent_of_the_mean_size": null, "mean_absolute_difference_in_changes_between_members_as_percent_of_their_mean_size": null}, "optB88-vdW against rev-vdW-DF2": {"on_each_member's_sign": {"agree": 0, "disagree": 0, "too_close_to_tell": 4}, "on_each_pair's_order": {"agree": 0, "disagree": 0, "too_close_to_tell": 6}, "mean_difference": 0.0, "mean_absolute_difference_as_percent_of_the_mean_size": null, "mean_absolute_difference_in_changes_between_members_as_percent_of_their_mean_size": null}, "RPBE against rev-vdW-DF2": {"on_each_member's_sign": {"agree": 0, "disagree": 0, "too_close_to_tell": 4}, "on_each_pair's_order": {"agree": 0, "disagree": 0, "too_close_to_tell": 6}, "mean_difference": 0.0, "mean_absolute_difference_as_percent_of_the_mean_size": null, "mean_absolute_difference_in_changes_between_members_as_percent_of_their_mean_size": null}}}]}